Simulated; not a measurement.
{"material": "Fm-3m ZrO₂(110) on R3m RbIO₃(11-20)", "family": "junctions of semiconductors and insulators", "design": {"substrate": "RbIO3", "film": "ZrO2 Fm-3m", "fit": 1}, "method": "One abrupt interface between two stoichiometric slabs in vacuum, at 0 K, with the film strained to the substrate. Indices are on the axes of each space group's standard setting. Each crystal was relaxed beforehand in r²SCAN+rVV10 in VASP. The learned potential PET-MAD ranked its faces and endings, and with D3 chose the arrangement, and but for magnetic metals and some other magnets set the film's thinning and inner displacements and each slab's far face, which DFT holds as they are. r²SCAN+rVV10 in our DFT code (PAW, 480 eV, dipole correction) relaxed up to 6 Å on each side of the interface, and the same atoms of each slab alone, for up to three pairs of endings. The values are those of the pair with the highest work of separation less the cost of its two cuts, which is the potential's less what the bare slabs gain in DFT. Band edges are those of the unstrained bulk crystals in HSE06, plus any spin–orbit shift from r²SCAN in VASP, lined up by the atoms' potentials in each slab's middle, and followed to the interface along any field there.", "check_against_measurements": {"summary": "The valence offsets were compared with published measurements on 103 pairs, whatever face was measured, and the conduction offsets on 40, many of them derived from measured gaps. They were 0.91 and 0.93 eV off (root mean square). Half of the valence offsets were within 0.38 eV, but 19 missed by over 1 eV, and the worst by 3.9 eV. Sorted afterwards, those with a face that is said to be made neutral by a partly filled plane, or with a warning of a field, did no better than predicting no change, and those with a gap of over 6 eV were about 1.2 eV off. The work and the dipole are unchecked. About a fifth of the library was added after this comparison: most of its magnets, ordered alloys and semimetals, every crystal of over 24 atoms, and those with Pr, Nd or a noble gas.", "properties": {"valence offset": {"bar": "missed, with a mean error in a change of 0.92 eV, against a bar of 0.35 and 1.76 for predicting no change", "least_change_taken_as_resolved": "0.95 eV"}, "conduction offset": {"bar": "missed, with a mean error in a change of 0.70 eV, against a bar of 0.35 and 1.42 for predicting no change", "least_change_taken_as_resolved": "0.95 eV"}}}, "known_limit": "Our DFT code often warns that a k-mesh, which is shifted off Γ, lacks the crystal's symmetry. For 107 bulk crystals with that warning, the HSE06 gaps were within 0.1 eV of VASP's. Its effect on the slabs is untested.", "warnings": ["Nothing tests how far the two crystals would react in time, or whether this interface could be grown. Other faces, endings or oxygen contents can give very different values."], "caution": "Some of these results are doubtful; see the notes after them.", "substrate": {"formula": "RbIO3", "space_group": "R3m", "lattice_lengths_A": [6.315, 6.315, 7.751], "face": "(11-20)", "cells_in_the_ending": 1, "outer_planes_before_relaxing": "O, RbIO at 1.4 Å, O at 2.8 Å", "on_the_relaxed_bare_face": "each element's outermost atom lies at a depth of 0.0 Å for O, 1.0 Å for I and 1.2 Å for Rb", "hse06_gap_eV": 3.59, "r2scan_rvv10_gap_without_spin_orbit_coupling_eV": 3.05, "spin_orbit_coupling_included": true, "bare_ionisation_energy_eV": 6.67, "bare_electron_affinity_eV": 3.09}, "film": {"formula": "ZrO2", "space_group": "Fm-3m", "lattice_lengths_A": [5.081, 5.081, 5.081], "face": "(110)", "cells_in_the_ending": 1, "outer_planes_before_relaxing": "ZrO₂, ZrO₂ at 1.8 Å", "on_the_relaxed_bare_face": "each element's outermost atom lies at a depth of 0.0 Å for O and 0.3 Å for Zr", "note": "The lattice lengths are the unstrained crystal's, and the bare levels the strained film's.", "hse06_gap_eV": 5.0, "r2scan_rvv10_gap_without_spin_orbit_coupling_eV": 3.89, "spin_orbit_coupling_included": true, "bare_ionisation_energy_eV": 6.66, "bare_electron_affinity_eV": 1.67}, "fit": "3 cells of ZrO₂(110) on 2 of RbIO₃(11-20), with [1-1-2] along [1-102], in 56.5 Å² and 159 atoms; the film is strained by +1.7% and +1.5% in the plane and −1.0% along its normal", "values": {"valence_offset_eV": 0.04, "conduction_offset_eV": 1.45, "work_of_separation_J_per_m2": 1.11, "shortest_distance_across_A": 2.18, "interface_dipole_eV": 0.03, "alignment": "between types I and II, as the two valence edges are nearly level"}, "standard_errors": {}, "definitions": {"valence_offset_eV": "The film's valence edge less the substrate's.", "conduction_offset_eV": "The film's conduction edge less the substrate's.", "work_of_separation_J_per_m2": "The energy to part the interface into two relaxed slabs, with the film still strained.", "shortest_distance_across_A": "The shortest distance between an atom of the substrate and one of the film.", "interface_dipole_eV": "How far joining raises the film's levels against the substrate's, from where a common vacuum level puts them."}, "search": ["the learned potential PET-MAD, with D3's dispersion, relaxed 32 placings, and has a work of separation of 1.19 J/m² for this one", "RbIO₃ ends, before relaxing and in one cell of its face, in O, RbIO at 1.4 Å, O at 2.8 Å", "ZrO₂ ends, before relaxing and in one cell of its face, in ZrO₂, ZrO₂ at 1.8 Å"], "other_endings": [], "bonding": "shortest distance across 2.18 Å (Zr–O, the film's atom first); contacts within 1.17 times their covalent radii and 0.7 Å of both atoms' shortest: Zr–O 5.3 per nm² at 2.18–2.28 Å, O–I 1.8 per nm² at 2.35 Å, O–Rb 3.5 per nm² at 2.93–2.96 Å", "structure": {"cell_A": [[0.013, 6.324, 0.0], [-8.937, 0.0, 0.0], [0.0, 0.0, 51.2]], "symbols": "O Rb I O O O Rb I O O O Rb I O O O Rb I O O O Rb I O O O Rb I O O O Rb I O O O Rb I O O O Rb I O O O Rb I O O O Rb I O O O Rb I O O Zr O O Zr O O Zr O O Zr O O Zr O O Zr O O Zr O O Zr O O Zr O O Zr O O Zr O O Zr O O Zr O O Zr O O Zr O O Zr O O Zr O O Zr O O Zr O O Zr O O Zr O O Zr O O Zr O O Zr O O Zr O O Zr O O Zr O O Zr O O Zr O O Zr O O Zr O O Zr O O Zr O O", "substrate_atoms": 60, "positions_from_the_learned_potential_A": [[-2.19, 1.74, 6.75], [-4.43, 3.22, 7.96], [-2.14, 0.27, 7.81], [-0.33, 6.24, 7.87], [-2.37, 1.08, 9.43], [-2.3, 4.35, 9.6], [-4.49, 6.26, 11.04], [-2.17, 3.22, 11.03], [-0.35, 2.99, 11.03], [-2.32, 4.41, 12.41], [-2.33, 1.25, 12.81], [-4.46, 3.16, 14.19], [-2.18, 0.08, 14.19], [-0.36, 6.19, 14.19], [-2.33, 1.25, 15.57], [-2.32, 4.41, 15.97], [-4.47, 0.0, 17.35], [-2.17, 3.24, 17.35], [-0.37, 3.03, 17.35], [-2.32, 4.41, 18.73], [-2.33, 1.25, 19.13], [-4.53, 3.2, 20.5], [-2.15, 0.07, 20.5], [-0.32, 6.16, 20.45], [-2.22, 1.27, 21.89], [-1.86, 4.17, 22.25], [-4.4, 0.67, 23.49], [-2.28, 3.37, 23.82], [-0.56, 2.98, 24.44], [-2.68, 4.98, 24.63], [-6.66, 1.74, 6.75], [-8.9, 3.22, 7.96], [-6.61, 0.27, 7.81], [-4.8, 6.24, 7.87], [-6.84, 1.08, 9.43], [-6.77, 4.35, 9.6], [-0.02, 6.26, 11.04], [-6.64, 3.22, 11.03], [-4.82, 2.99, 11.03], [-6.79, 4.41, 12.41], [-6.79, 1.25, 12.81], [-8.93, 3.16, 14.19], [-6.65, 0.08, 14.19], [-4.83, 6.19, 14.19], [-6.79, 1.25, 15.57], [-6.79, 4.41, 15.97], [-8.94, 0.0, 17.35], [-6.64, 3.24, 17.35], [-4.84, 3.03, 17.35], [-6.79, 4.41, 18.73], [-6.79, 1.25, 19.13], [-8.84, 3.14, 20.49], [-6.66, 0.12, 20.57], [-4.82, 6.22, 20.62], [-6.83, 1.35, 21.9], [-7.21, 4.44, 22.57], [-0.2, 0.14, 23.59], [-6.56, 4.14, 24.25], [-4.88, 3.67, 23.69], [-6.58, 5.99, 24.6], [-0.72, 2.1, 44.12], [-1.44, 4.24, 44.41], [-8.8, 0.14, 44.45], [-0.68, 5.3, 42.87], [-7.46, 5.19, 42.63], [-8.93, 3.12, 42.57], [-0.46, 2.47, 40.62], [-1.03, 4.81, 40.81], [-8.47, 0.62, 40.66], [-0.47, 5.6, 38.96], [-7.17, 5.6, 38.96], [-8.66, 3.5, 38.96], [-0.48, 2.44, 37.18], [-1.22, 4.54, 37.18], [-8.67, 0.34, 37.18], [-0.47, 5.6, 35.4], [-7.17, 5.6, 35.4], [-8.66, 3.5, 35.4], [-0.48, 2.44, 33.62], [-1.22, 4.54, 33.62], [-8.67, 0.34, 33.62], [-0.47, 5.6, 31.84], [-7.17, 5.6, 31.84], [-8.66, 3.5, 31.84], [-0.51, 2.41, 30.12], [-1.38, 4.31, 30.04], [-8.85, 0.13, 30.04], [-0.43, 5.67, 28.15], [-7.04, 5.76, 28.28], [-8.43, 3.66, 28.26], [-0.37, 2.56, 26.66], [-1.28, 4.42, 26.77], [-8.72, 0.35, 26.5], [-3.69, 4.21, 44.12], [-4.43, 0.02, 44.41], [-2.84, 2.25, 44.45], [-3.67, 1.09, 42.87], [-1.51, 0.98, 42.63], [-2.96, 5.23, 42.57], [-3.43, 4.58, 40.62], [-4.02, 0.59, 40.81], [-2.5, 2.73, 40.66], [-3.46, 1.39, 38.96], [-1.23, 1.38, 38.96], [-2.7, 5.61, 38.96], [-3.45, 4.55, 37.18], [-4.21, 0.33, 37.18], [-2.71, 2.45, 37.18], [-3.46, 1.39, 35.4], [-1.23, 1.38, 35.4], [-2.7, 5.61, 35.4], [-3.45, 4.55, 33.62], [-4.21, 0.33, 33.62], [-2.71, 2.45, 33.62], [-3.46, 1.39, 31.84], [-1.23, 1.38, 31.84], [-2.7, 5.61, 31.84], [-3.48, 4.51, 30.14], [-4.42, 0.04, 30.19], [-2.89, 2.19, 30.03], [-3.39, 1.56, 27.96], [-1.16, 1.63, 28.26], [-2.62, 5.91, 28.27], [-3.37, 4.77, 26.7], [-4.31, 0.31, 26.43], [-2.7, 2.48, 26.23], [-6.67, 6.31, 44.12], [-7.4, 2.13, 44.41], [-5.82, 4.36, 44.45], [-6.64, 3.2, 42.87], [-4.49, 3.08, 42.63], [-5.95, 1.02, 42.57], [-6.42, 0.36, 40.62], [-6.99, 2.7, 40.81], [-5.48, 4.84, 40.66], [-6.43, 3.5, 38.96], [-4.2, 3.49, 38.96], [-5.69, 1.39, 38.96], [-6.44, 0.33, 37.18], [-7.18, 2.44, 37.18], [-5.68, 4.55, 37.18], [-6.43, 3.5, 35.4], [-4.2, 3.49, 35.4], [-5.69, 1.39, 35.4], [-6.44, 0.33, 33.62], [-7.18, 2.44, 33.62], [-5.68, 4.55, 33.62], [-6.43, 3.5, 31.84], [-4.2, 3.49, 31.84], [-5.69, 1.39, 31.84], [-6.44, 0.31, 30.13], [-7.35, 2.19, 30.09], [-5.83, 4.27, 30.02], [-6.36, 3.49, 28.15], [-4.01, 3.66, 28.27], [-5.53, 1.58, 28.27], [-6.45, 0.41, 26.65], [-7.2, 2.33, 26.41], [-5.62, 4.44, 26.43]], "relaxed_positions_A": [[-2.19, 1.74, 6.75], [-4.43, 3.22, 7.96], [-2.14, 0.27, 7.81], [-0.33, 6.24, 7.87], [-2.37, 1.08, 9.43], [-2.3, 4.35, 9.6], [-4.49, 6.26, 11.04], [-2.17, 3.22, 11.03], [-0.35, 2.99, 11.03], [-2.32, 4.41, 12.41], [-2.33, 1.25, 12.81], [-4.46, 3.16, 14.19], [-2.18, 0.08, 14.19], [-0.36, 6.19, 14.19], [-2.33, 1.25, 15.57], [-2.32, 4.41, 15.97], [-4.47, 0.0, 17.35], [-2.17, 3.24, 17.35], [-0.37, 3.03, 17.35], [-2.32, 4.41, 18.73], [-2.33, 1.25, 19.13], [-4.52, 3.22, 20.53], [-2.15, 0.08, 20.5], [-0.33, 6.18, 20.44], [-2.22, 1.28, 21.88], [-1.87, 4.19, 22.27], [-4.38, 0.69, 23.5], [-2.29, 3.39, 23.82], [-0.58, 3.0, 24.43], [-2.68, 4.98, 24.62], [-6.66, 1.74, 6.75], [-8.9, 3.22, 7.96], [-6.61, 0.27, 7.81], [-4.8, 6.24, 7.87], [-6.84, 1.08, 9.43], [-6.77, 4.35, 9.6], [-0.02, 6.26, 11.04], [-6.64, 3.22, 11.03], [-4.82, 2.99, 11.03], [-6.79, 4.41, 12.41], [-6.79, 1.25, 12.81], [-8.93, 3.16, 14.19], [-6.65, 0.08, 14.19], [-4.83, 6.19, 14.19], [-6.79, 1.25, 15.57], [-6.79, 4.41, 15.97], [-8.94, 0.0, 17.35], [-6.64, 3.24, 17.35], [-4.84, 3.03, 17.35], [-6.79, 4.41, 18.73], [-6.79, 1.25, 19.13], [-8.83, 3.16, 20.53], [-6.66, 0.13, 20.57], [-4.83, 6.23, 20.6], [-6.81, 1.37, 21.87], [-7.17, 4.49, 22.55], [-0.2, 0.15, 23.58], [-6.55, 4.17, 24.23], [-4.88, 3.68, 23.68], [-6.57, 6.01, 24.59], [-0.72, 2.11, 44.11], [-1.44, 4.24, 44.39], [-8.81, 0.15, 44.44], [-0.68, 5.31, 42.85], [-7.47, 5.2, 42.61], [-8.93, 3.13, 42.56], [-0.46, 2.48, 40.6], [-1.03, 4.82, 40.79], [-8.47, 0.63, 40.64], [-0.48, 5.61, 38.94], [-7.18, 5.61, 38.94], [-8.67, 3.51, 38.94], [-0.48, 2.45, 37.16], [-1.23, 4.55, 37.16], [-8.67, 0.35, 37.16], [-0.48, 5.61, 35.38], [-7.18, 5.61, 35.38], [-8.67, 3.51, 35.38], [-0.48, 2.45, 33.61], [-1.23, 4.55, 33.61], [-8.67, 0.35, 33.61], [-0.48, 5.61, 31.83], [-7.18, 5.61, 31.83], [-8.67, 3.51, 31.83], [-0.51, 2.42, 30.11], [-1.38, 4.33, 30.03], [-8.85, 0.15, 30.02], [-0.43, 5.68, 28.14], [-7.04, 5.75, 28.25], [-8.45, 3.66, 28.27], [-0.38, 2.56, 26.66], [-1.28, 4.45, 26.74], [-8.72, 0.38, 26.48], [-3.7, 4.22, 44.11], [-4.43, 0.03, 44.39], [-2.85, 2.26, 44.44], [-3.67, 1.1, 42.85], [-1.52, 0.98, 42.61], [-2.97, 5.24, 42.56], [-3.44, 4.59, 40.6], [-4.02, 0.6, 40.79], [-2.51, 2.74, 40.64], [-3.46, 1.4, 38.94], [-1.23, 1.39, 38.94], [-2.7, 5.62, 38.94], [-3.46, 4.56, 37.16], [-4.21, 0.34, 37.16], [-2.71, 2.46, 37.16], [-3.46, 1.4, 35.38], [-1.23, 1.39, 35.38], [-2.7, 5.62, 35.38], [-3.46, 4.56, 33.61], [-4.21, 0.34, 33.61], [-2.71, 2.46, 33.61], [-3.46, 1.4, 31.83], [-1.23, 1.39, 31.83], [-2.7, 5.62, 31.83], [-3.48, 4.52, 30.12], [-4.41, 0.06, 30.15], [-2.9, 2.21, 30.01], [-3.41, 1.55, 27.97], [-1.18, 1.63, 28.24], [-2.62, 5.9, 28.27], [-3.37, 4.76, 26.69], [-4.32, 0.3, 26.44], [-2.73, 2.51, 26.23], [-6.67, 6.32, 44.11], [-7.41, 2.14, 44.39], [-5.82, 4.37, 44.44], [-6.65, 3.21, 42.85], [-4.49, 3.09, 42.61], [-5.96, 1.03, 42.56], [-6.42, 0.37, 40.6], [-7.0, 2.71, 40.79], [-5.48, 4.85, 40.64], [-6.44, 3.51, 38.94], [-4.21, 3.5, 38.94], [-5.69, 1.4, 38.94], [-6.44, 0.34, 37.16], [-7.19, 2.44, 37.16], [-5.69, 4.56, 37.16], [-6.44, 3.51, 35.38], [-4.21, 3.5, 35.38], [-5.69, 1.4, 35.38], [-6.44, 0.34, 33.61], [-7.19, 2.44, 33.61], [-5.69, 4.56, 33.61], [-6.44, 3.51, 31.83], [-4.21, 3.5, 31.83], [-5.69, 1.4, 31.83], [-6.44, 0.32, 30.12], [-7.35, 2.2, 30.08], [-5.84, 4.3, 30.0], [-6.37, 3.51, 28.13], [-4.04, 3.66, 28.25], [-5.56, 1.58, 28.26], [-6.46, 0.43, 26.64], [-7.21, 2.36, 26.4], [-5.63, 4.43, 26.39]], "largest_force_eV_per_A": 0.02}, "notes_on_the_results": {"warnings": ["The joined cell has rearranged, moving an atom of O in RbIO₃ by 1.7 Å, and another search could end elsewhere."]}, "run_times": ["structure search with the learned potential PET-MAD and D3 (159 atoms): 712 s on 16 vCPUs (AMD EPYC).", "r²SCAN+rVV10 potentials and edges of a bulk crystal in our DFT code, 2 runs (3 to 5 atoms): 3 to 5 s each on 16 vCPUs (AMD EPYC).", "HSE06 band edges of a bulk crystal in our DFT code, 2 runs (3 to 5 atoms): 7 s each on 16 vCPUs (AMD EPYC, Intel Xeon).", "r²SCAN+rVV10 relaxation of a slab in our DFT code, 3 runs (60 to 159 atoms): 109 to 468 s each on 16 vCPUs (AMD EPYC, Intel Xeon).", "r²SCAN+rVV10 single point of a slab in our DFT code, 3 runs (60 to 159 atoms): 81 to 232 s each on 16 vCPUs (AMD EPYC, Intel Xeon)."]}